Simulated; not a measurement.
{"property": "cleavage", "host": "ZnO", "host_structure": "wurtzite", "plane": "(0 0 0 1)", "series": ["The cleavage of wurtzite ZnO", "The cleavage of wurtzite crystals on (0 0 0 1)"], "definition": "The work of separation is the energy to part the crystal at a cut, per unit area, and so is the sum of the two new faces' energies. The rigid one moves the two sides apart with no atom relaxed, and the traction is its slope with the opening. The cut is the one with the lowest relaxed work that was found in the plane's own cell, and the lowest work also counts any wider cell that was searched. Griffith's toughness is the stress intensity at which a sharp mode-I crack on this plane releases the lowest work, by anisotropic elasticity in plane strain. It is given as a range over the directions of the crack's front. It leaves out lattice trapping and plastic flow, so a ductile metal's real toughness is far higher. The z axis is the plane's normal, so a slab's upper face is (0 0 0 1).", "method": "r²SCAN in VASP 6.6.1 (a patched build), on 16 atoms that are 20.9 Å thick, in a cell of 3.24 × 3.24 Å at 60°, with about 12.5 Å of vacuum once they're apart. The learned potential PET-MAD ranked 3 cuts of the plane's own cell, and searched the lowest for other forms, in 62 relaxations from shakes and bursts of heat. It searched 1 doubled cell and the 2×2 one likewise, for reconstructions and stepped cuts, in 3518 more. r²SCAN then relaxed the starts that are listed, and every value and structure here is DFT's. No atom was added or removed, and a reconstruction of a longer period would be missed. Forms in which N or O pairs as in a molecule were left out, where there was any other. Proposed forms in which a layer peels off were left out, since in a metastable crystal they begin another phase. So were clean faces on which the search's heat or hard shakes had put an atom on another element's site, or sunk one metal below another, which takes diffusion. The slab's middle, with 4 of its atoms, was held as in the crystal. The rest was relaxed on 48 k-points, and the energy is on 144 k-points, with Gaussian smearing of 0.1 eV and, where its faces differ, a dipole correction. A relaxation had that only if the slab has a gap and its two vacuum levels differ by over 1 eV. The closed cell has the same points in the plane, and its cut was opened by lengthening its third vector, with fewer points along that as it opens. All values are from plane waves to 600 eV and the PAW datasets Zn_GW and O_GW_new. Stresses were corrected for the basis's Pulay stress. Moments, parallel on each face, were tried on the atoms that lose bonds, in the rigid cut and in any low slab with a gap under 0.6 eV. A magnetic state is given if it's over 4 meV lower, so where moments are just setting in, a traction can be too high by a few per cent of the peak. PBEsol and r²SCAN+rVV10 repeated the key energies, and the traction at r²SCAN's peak, as single points on its structures, strained to their own lattices, but for r²SCAN+rVV10, which is on r²SCAN's. HSE06 repeated the relaxed work on the unstrained structures and 25 k-points, with r²SCAN's change to the finer mesh added. The other functionals had the starting moments of r²SCAN's magnetic states, and tried no others. Bader's charges are from critic2. Neighbours are listed out to 2.41 Å, or to 1.22 times the nearest one's distance if that is more, and gaps are those on the k-mesh. There is no spin–orbit coupling, zero-point motion or temperature.", "known_errors": "On the cases calculated so far, the main method missed its check against published measurements, most of them taken from abstracts or at second hand: Griffith's toughness was off by 31% (0.18 MPa√m) at the median of 37 measured planes of brittle crystals, and too low in 25, and the order was right in 92% of the pairs whose measurements differ by over 30%. The plane of lowest toughness was one that is seen to cleave most readily in 36 of 47 crystals. In a sample of planes, a finer k-mesh or a thicker slab moved the work by under 1%, but by 3% where a face reconstructs deeply. Single points in a second code, our DFT code, on the same structures gave most works within 2%, and all within about 4%. With dispersion a slab still attracts its images: twice the vacuum raised such functionals' works by up to 0.013 J/m², which is 3% of a layered crystal's. A harder search of the wider cells was then added wherever a wider form competes, except in metallic elements, but such a plane may have a still lower one. The traction is that of the cut of the lowest rigid work, and on the learned potential another cut's peak is over 10% lower in 4% of planes.", "doubts": ["Some of these results are doubtful; see the notes after them."], "rigid_work_of_separation_J_per_m2": {"r2SCAN": 4.47, "PBEsol": 4.03, "r2SCAN+rVV10": 4.81}, "relaxed_work_of_separation_J_per_m2": {"r2SCAN": 3.96, "PBEsol": 3.57, "r2SCAN+rVV10": 4.27, "HSE06": 4.38}, "relaxed_work_of_separation_in_a_wider_cell_J_per_m2": {"r2SCAN": 3.09, "PBEsol": 2.84, "r2SCAN+rVV10": 3.45, "HSE06": 2.89}, "agreement_on_the_lowest_work": "The methods span 0.61 J/m², or 20% of their mean size.", "peak_traction_GPa": {"r2SCAN": 29.3, "PBEsol": 27.3, "r2SCAN+rVV10": 30.5}, "agreement_on_the_traction": "The methods span 3.2 GPa, or 11% of their mean size.", "opening_at_the_peak_r2SCAN_ang": 0.45, "Griffith_toughness_r2SCAN_MPa_sqrt_m": [0.66, 0.66], "stiffness_along_the_normal_r2SCAN_GPa": 220, "cut": {"bonds_broken_in_the_cell": "1 Zn–O of 1.98 Å", "outermost_atoms": "1 Zn on the upper face and 1 O on the lower", "gap_between_its_atomic_planes_ang": 1.98, "bonds_broken_per_nm2": 11.0, "rigid_work_per_broken_bond_r2SCAN_eV": 2.54}, "perfect_crystal_r2SCAN": {"space_group": "P6_3mc (186)", "conventional_cell_to_which_the_indices_refer": {"a_ang": 3.24, "c_ang": 5.217, "gamma": 120.0}, "gap_eV": 1.23, "atoms": [{"element": "O", "neighbours_ang": "4 Zn at 1.975", "bader_charge_e": -1.27}, {"element": "Zn", "neighbours_ang": "4 O at 1.975", "bader_charge_e": 1.27}]}, "rigid_opening_r2SCAN": {"columns": ["opening_ang", "energy_J_per_m2", "traction_GPa", "gap_eV"], "rows": ["0 | 0.0 | 0.13 | 1.23", "0.15 | 0.159 | 18.5 | 1.03", "0.3 | 0.506 | 26.6 | 0.66", "0.45 | 0.929 | 29.3 | 0.27", "0.6 | 1.368 | 28.5 | 0.0", "0.8 | 1.918 | 25.5 | 0.0", "1.05 | 2.494 | 20.0 | 0.0", "1.4 | 3.092 | 13.9 | 0.0", "1.9 | 3.598 | 7.55 | 0.0", "2.6 | 3.938 | 3.1 | 0.0", "3.6 | 4.139 | 1.42 | 0.0", "apart | 4.475 | – | 0.0"]}, "starts_on_the_coarser_mesh_r2SCAN": [{"start": "the rigid cut", "work_J_per_m2": 3.96, "ended": "as the one given"}, {"start": "a shake of the best", "work_J_per_m2": 3.96}, {"start": "the potential's lowest", "cells": 4, "cut": "another, which is stepped", "work_J_per_m2": 3.09, "ended": "as the one given"}, {"start": "the potential's lowest", "cells": 4, "cut": "another, which is stepped", "work_J_per_m2": 3.18}, {"start": "the potential's lowest", "cells": 2, "work_J_per_m2": 3.89}, {"start": "a shake of the best", "cells": 4, "cut": "another, which is stepped", "work_J_per_m2": 3.1}], "relaxed_slab_r2SCAN": {"slab_gap_eV": 0.0, "work_function_eV": {"upper_face": 3.27, "lower_face": 7.14}, "outermost_atoms_of_the_upper_face": [{"element": "Zn", "depth_ang": 0.0, "moved_outwards_ang": -0.11, "moved_sideways_ang": 0.0, "neighbours_ang": "3 O at 1.925", "bader_charge_e": 1.06}, {"element": "O", "depth_ang": 0.46, "moved_outwards_ang": 0.06, "moved_sideways_ang": 0.0, "neighbours_ang": "3 Zn at 1.925, 1 Zn at 2.088", "bader_charge_e": -1.28}], "outermost_atoms_of_the_lower_face": [{"element": "O", "depth_ang": 0.0, "moved_outwards_ang": -0.28, "moved_sideways_ang": 0.0, "neighbours_ang": "3 Zn at 1.898", "bader_charge_e": -1.15}, {"element": "Zn", "depth_ang": 0.32, "moved_outwards_ang": 0.02, "moved_sideways_ang": 0.0, "neighbours_ang": "3 O at 1.898, 1 O at 2.102", "bader_charge_e": 1.35}, {"element": "O", "depth_ang": 2.42, "moved_outwards_ang": -0.1, "moved_sideways_ang": 0.0, "neighbours_ang": "3 Zn at 1.937, 1 Zn at 2.102", "bader_charge_e": -1.24}], "structure": {"cell_ang": [[3.24, 0.0, 0.0], [1.62, 2.806, 0.0], [0.0, 0.0, 31.4]], "atoms_ang": ["O -1.620 -0.935 6.533", "Zn -1.620 0.935 6.856", "O -1.620 0.935 8.958", "Zn -1.620 -0.935 9.459", "O -1.620 -0.935 11.501", "Zn -1.620 0.935 12.051", "O -1.620 0.935 14.075", "Zn -1.620 -0.935 14.702", "O -1.620 -0.935 16.683", "Zn -1.620 0.935 17.310", "O -1.620 0.935 19.339", "Zn -1.620 -0.935 19.891", "O -1.620 -0.935 21.936", "Zn -1.620 0.935 22.482", "O -1.620 0.935 24.569", "Zn -1.620 -0.935 25.025"]}}, "slab_in_the_wider_cell_r2SCAN": {"cell": "6.48 × 6.48 Å at 60°", "sort": "a stepped cut, which shares the atoms otherwise between the sides", "work_function_eV": {"upper_face": 4.81, "lower_face": 3.69}, "outermost_atoms_of_the_upper_face": [{"element": "Zn", "depth_ang": 0.0, "neighbours_ang": "2 O at 1.866, 1 O at 1.927", "bader_charge_e": 1.22}, {"element": "O", "depth_ang": 0.24, "neighbours_ang": "3 Zn at 1.927, 1 Zn at 2.089", "bader_charge_e": -1.25}, {"element": "O", "depth_ang": 0.25, "neighbours_ang": "2 Zn at 1.866, 1 Zn at 1.947", "bader_charge_e": -1.2}, {"element": "Zn", "depth_ang": 2.2, "neighbours_ang": "1 O at 1.947, 1 O at 1.957, 2 O at 2.010", "bader_charge_e": 1.26}, {"element": "Zn", "depth_ang": 2.33, "neighbours_ang": "3 O at 1.954, 1 O at 2.089", "bader_charge_e": 1.24}], "outermost_atoms_of_the_lower_face": [{"element": "Zn", "depth_ang": 0.0, "neighbours_ang": "3 O at 1.953", "bader_charge_e": 1.2}, {"element": "O", "depth_ang": 0.85, "neighbours_ang": "1 Zn at 1.954, 1 Zn at 2.025, 2 Zn at 2.048", "bader_charge_e": -1.25}, {"element": "O", "depth_ang": 0.95, "neighbours_ang": "3 Zn at 1.879", "bader_charge_e": -1.22}, {"element": "Zn", "depth_ang": 1.24, "neighbours_ang": "3 O at 2.022, 1 O at 2.082", "bader_charge_e": 1.31}, {"element": "Zn", "depth_ang": 1.65, "neighbours_ang": "1 O at 1.878, 1 O at 1.948, 2 O at 2.049", "bader_charge_e": 1.23}], "structure": {"cell_ang": [[6.48, 0.0, 0.0], [3.24, 5.612, 0.0], [0.0, 0.0, 33.4]], "atoms_ang": ["Zn -3.222 0.010 7.302", "Zn 0.010 3.701 11.439", "Zn 1.590 0.965 11.439", "Zn 3.250 3.747 11.526", "O -1.699 0.890 8.152", "O 0.018 3.866 8.155", "O 1.737 0.888 8.155", "O 3.255 3.750 8.252", "Zn -1.492 -0.985 8.951", "Zn 0.022 1.883 8.542", "Zn 1.526 -0.989 8.949", "Zn 3.261 2.006 8.951", "O -1.608 -0.930 10.894", "O 0.011 1.877 10.624", "O 1.628 -0.930 10.893", "O 3.251 1.879 10.894", "Zn -1.568 0.966 11.441", "Zn 0.000 3.741 16.683", "Zn 1.620 0.935 16.683", "Zn 3.240 3.741 16.683", "O -1.612 0.940 13.421", "O 0.001 3.733 13.420", "O 1.613 0.940 13.420", "O 3.241 3.742 13.479", "Zn -1.620 -0.935 14.075", "Zn 0.000 1.871 14.075", "Zn 1.620 -0.935 14.075", "Zn 3.240 1.871 14.075", "O -1.620 -0.935 16.057", "O 0.000 1.871 16.057", "O 1.620 -0.935 16.057", "O 3.240 1.871 16.057", "Zn -1.620 0.935 16.683", "Zn -0.006 3.733 21.915", "Zn 1.609 0.935 21.915", "Zn 3.223 3.732 21.914", "O -1.620 0.935 18.665", "O 0.000 3.741 18.665", "O 1.620 0.935 18.665", "O 3.240 3.741 18.665", "Zn -1.620 -0.935 19.292", "Zn 0.000 1.871 19.292", "Zn 1.620 -0.935 19.292", "Zn 3.240 1.871 19.292", "O -1.631 -0.948 21.261", "O -0.004 1.869 21.262", "O 1.609 -0.941 21.276", "O 3.223 1.868 21.261", "Zn -1.630 0.929 21.870", "Zn 0.019 3.711 26.761", "Zn 1.603 0.967 26.761", "Zn 3.187 3.711 26.761", "O -1.635 0.927 23.824", "O -0.007 3.729 23.894", "O 1.606 0.936 23.894", "O 3.219 3.730 23.893", "Zn -1.633 -0.886 24.561", "Zn -0.064 1.834 24.561", "Zn 1.606 -0.943 24.431", "Zn 3.276 1.835 24.561", "O -1.637 -0.949 26.507", "O -0.014 1.863 26.507", "O 1.603 -0.945 26.520", "O 3.220 1.863 26.507"]}}, "notes_on_the_results": {"doubts": ["The narrow slab's relaxation reaches its held middle, whose bonds changed by up to 2.4% and whose forces reach 0.8 eV/Å. So a thicker slab may give a lower work.", "The narrow slab relaxed without the dipole correction, though its faces' levels differ by 3.9 eV. With it its ions would move a little, and those levels with them.", "The cut's two faces differ, and charge or a field can pass between them through so thin a slab. The work may then depend on its thickness. The rigid cut has no gap, as is usual for a polar cut, whose work may be much lower with a stepped cut in a larger cell than was searched.", "The wider slab relaxed without the dipole correction, though its faces' levels differ by 1.1 eV. With it its ions would move a little, and those levels with them."]}, "run_times": ["r²SCAN relaxation of the crystal, in VASP (4 atoms): 609 s on 16 vCPUs (AMD EPYC).", "a search of cuts and their faces on the learned potential PET-MAD (16 atoms): 169 s on 16 vCPUs (AMD EPYC).", "r²SCAN relaxation of a slab, in VASP, 2 runs (16 to 32 atoms): 810 to 3,725 s each on 16 vCPUs (AMD EPYC).", "r²SCAN trial of moments, in VASP, 3 runs (16 to 32 atoms): 839 to 2,562 s each on 16 vCPUs (AMD EPYC).", "r²SCAN relaxation of a slab, from a shake, in VASP, 2 runs (16 to 32 atoms): 1,678 to 17,681 s each on 16 vCPUs (AMD EPYC, Intel Xeon).", "r²SCAN single point of the closed cell, in VASP, 2 runs (16 atoms): 66 to 212 s each on 16 vCPUs (AMD EPYC, Intel Xeon).", "r²SCAN single point of a slab, in VASP, 3 runs (16 atoms): 826 to 2,215 s each on 16 vCPUs (AMD EPYC).", "r²SCAN single point of a partly opened cut, in VASP, 10 runs (16 atoms): 159 to 479 s each on 16 vCPUs (AMD EPYC, Intel Xeon).", "PBEsol relaxation of the crystal, in VASP (4 atoms): 155 s on 16 vCPUs (AMD EPYC).", "PBEsol single point of the closed cell, in VASP (16 atoms): 97 s on 16 vCPUs (Intel Xeon).", "PBEsol single point of a slab, in VASP, 2 runs (16 atoms): 144 to 157 s each on 16 vCPUs (AMD EPYC).", "PBEsol single point of a partly opened cut, in VASP (16 atoms): 143 s on 16 vCPUs (Intel Xeon).", "r²SCAN+rVV10 single point of the closed cell, in VASP (16 atoms): 265 s on 16 vCPUs (AMD EPYC).", "r²SCAN+rVV10 single point of a slab, in VASP, 2 runs (16 atoms): 864 to 1,040 s each on 16 vCPUs (AMD EPYC, Intel Xeon).", "r²SCAN+rVV10 single point of a partly opened cut, in VASP (16 atoms): 553 s on 16 vCPUs (AMD EPYC).", "HSE06 single point of the closed cell, in VASP (16 atoms): 2,052 s on 32 vCPUs (AMD EPYC).", "HSE06 single point of a slab, in VASP, 3 runs (16 to 64 atoms): 5,821 to 32,089 s each on 32 vCPUs (AMD EPYC, Intel Xeon).", "a search of faces in a wider cell on the learned potential PET-MAD, 4 runs (32 to 64 atoms): 1,200 to 10,199 s each on 16 vCPUs (AMD EPYC).", "r²SCAN relaxation of a slab, in VASP, 6 runs (64 atoms): 1,032 to 35,210 s each on 32 vCPUs (AMD EPYC, Intel Xeon).", "r²SCAN trial of moments, in VASP, 2 runs (64 atoms): 2,962 to 4,515 s each on 32 vCPUs (AMD EPYC, Intel Xeon).", "r²SCAN relaxation of a slab, from a shake, in VASP (64 atoms): 8,809 s on 32 vCPUs (Intel Xeon).", "r²SCAN single point of a slab, in VASP, 4 runs (64 atoms): 1,154 to 6,872 s each on 32 vCPUs (AMD EPYC).", "PBEsol single point of a slab, in VASP, 2 runs (64 atoms): 1,154 to 3,060 s each on 32 vCPUs (AMD EPYC).", "r²SCAN+rVV10 single point of a slab, in VASP, 2 runs (64 atoms): 3,788 to 5,179 s each on 32 vCPUs (AMD EPYC).", "r²SCAN phonons and stiffness of the unstrained crystal, in VASP (32 atoms): 4,024 s on 32 vCPUs (AMD EPYC)."]}